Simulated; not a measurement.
{"material": "P6₃/mmc YSF(0001) on P-3m1 SrMg₂Bi₂(0001)", "family": "junctions of semiconductors and insulators", "design": {"substrate": "SrMg2Bi2", "film": "YSF", "fit": 1}, "method": "One abrupt interface between two stoichiometric slabs in vacuum, at 0 K, with the film strained to the substrate. Indices are on the axes of each space group's standard setting. Each crystal was relaxed beforehand in r²SCAN+rVV10 in VASP. The learned potential PET-MAD ranked its faces and endings, and with D3 chose the arrangement, and but for magnetic metals and some other magnets set the film's thinning and inner displacements and each slab's far face, which DFT holds as they are. r²SCAN+rVV10 in our DFT code (PAW, 480 eV, dipole correction) relaxed up to 6 Å on each side of the interface, and the same atoms of each slab alone, for up to three pairs of endings. The values are those of the pair with the highest work of separation less the cost of its two cuts, which is the potential's less what the bare slabs gain in DFT. Band edges are those of the unstrained bulk crystals in HSE06, plus any spin–orbit shift, lined up by the atoms' potentials in each slab's middle, and followed to the interface along any field there. The spin–orbit shifts of SrMg₂Bi₂ are HSE06's own, on that build. They're how far the whole zone's edges move, against the mean potential, when the coupling is turned on. The spin–orbit shifts of YSF are from r²SCAN in VASP. For YSF, VASP's first run ended with a residual of over 0.02 in its density, so the shifts are a second's, which left the kinetic energy's density unmixed.", "check_against_measurements": {"summary": "The valence offsets were compared with published measurements on 103 pairs, whatever face was measured, and the conduction offsets on 40, many of them derived from measured gaps. They were 0.91 and 0.93 eV off (root mean square). Half of the valence offsets were within 0.38 eV, but 19 missed by over 1 eV, and the worst by 3.9 eV. Sorted afterwards, those with a face that is said to be made neutral by a partly filled plane, or with a warning of a field, did no better than predicting no change, and those with a gap of over 6 eV were about 1.2 eV off. The work and the dipole are unchecked. About a fifth of the library was added after this comparison: most of its magnets, ordered alloys and semimetals, every crystal of over 24 atoms, and those with Pr, Nd or a noble gas.", "properties": {"valence offset": {"bar": "missed, with a mean error in a change of 0.92 eV, against a bar of 0.35 and 1.76 for predicting no change", "least_change_taken_as_resolved": "0.95 eV"}, "conduction offset": {"bar": "missed, with a mean error in a change of 0.70 eV, against a bar of 0.35 and 1.42 for predicting no change", "least_change_taken_as_resolved": "0.95 eV"}}}, "warnings": ["Nothing tests how far the two crystals would react in time, or whether this interface could be grown. Other faces, endings or oxygen contents can give very different values."], "caution": "Some of these results are doubtful; see the notes after them.", "substrate": {"formula": "SrMg2Bi2", "space_group": "P-3m1", "lattice_lengths_A": [4.796, 4.796, 7.939], "face": "(0001)", "cells_in_the_ending": 1, "outer_planes_before_relaxing": "Mg, Bi at 1.0 Å, Sr at 3.0 Å", "on_the_relaxed_bare_face": "each element's outermost atom lies at a depth of 0.0 Å for Mg, 0.6 Å for Bi and 2.7 Å for Sr", "hse06_gap_eV": 0.48, "r2scan_rvv10_gap_without_spin_orbit_coupling_eV": 1.14, "spin_orbit_coupling_included": true, "bare_ionisation_energy_eV": 3.39, "bare_electron_affinity_eV": 2.91}, "film": {"formula": "YSF", "space_group": "P6_3/mmc", "lattice_lengths_A": [4.027, 4.027, 16.708], "face": "(0001)", "cells_in_the_ending": 2, "outer_planes_before_relaxing": "YF₂, S₂ at 2.7 Å", "on_the_relaxed_bare_face": "each element's outermost atom lies at a depth of 0.0 Å for F, 1.0 Å for Y and 2.8 Å for S", "note": "The lattice lengths are the unstrained crystal's, and the bare levels the strained film's.", "hse06_gap_eV": 3.53, "r2scan_rvv10_gap_without_spin_orbit_coupling_eV": 2.94, "spin_orbit_coupling_included": true, "bare_ionisation_energy_eV": 7.24, "bare_electron_affinity_eV": 3.71}, "fit": "4 cells of YSF(0001) on 3 of SrMg₂Bi₂(0001), with [1-210] along [1-100], in 59.8 Å² and 117 atoms; the film is strained by +3.1% and +3.1% in the plane and −1.7% along its normal", "values": {"valence_offset_eV": -3.4, "conduction_offset_eV": -0.35, "work_of_separation_J_per_m2": 0.86, "shortest_distance_across_A": 1.93, "interface_dipole_eV": 0.46, "alignment": "staggered (type II), with the lower conduction edge in YSF and the higher valence edge in SrMg₂Bi₂"}, "standard_errors": {}, "definitions": {"valence_offset_eV": "The film's valence edge less the substrate's.", "conduction_offset_eV": "The film's conduction edge less the substrate's.", "work_of_separation_J_per_m2": "The energy to part the interface into two relaxed slabs, with the film still strained.", "shortest_distance_across_A": "The shortest distance between an atom of the substrate and one of the film.", "interface_dipole_eV": "How far joining raises the film's levels against the substrate's, from where a common vacuum level puts them."}, "search": ["the learned potential PET-MAD, with D3's dispersion, relaxed 32 placings, and has a work of separation of 0.94 J/m² for this one", "SrMg₂Bi₂ ends, before relaxing and in one cell of its face, in Mg, Bi at 1.0 Å, Sr at 3.0 Å", "YSF(0001) is made neutral by a partly filled outer plane, and ends, before relaxing and in 2 cells of its face, in YF₂, S₂ at 2.7 Å"], "other_endings": [], "bonding": "shortest distance across 1.93 Å (F–Mg, the film's atom first); contacts within 1.17 times their covalent radii and 0.7 Å of both atoms' shortest: F–Mg 5.0 per nm² at 1.93–2.06 Å, Y–Bi 3.3 per nm² at 3.20–3.33 Å", "structure": {"cell_A": [[0.0, 8.307, 0.0], [-7.194, -4.153, 0.0], [0.0, 0.0, 61.44]], "symbols": "Mg Bi Sr Bi Mg Mg Bi Sr Bi Mg Mg Bi Sr Bi Mg Mg Bi Sr Bi Mg Mg Bi Sr Bi Mg Mg Bi Sr Bi Mg Mg Bi Sr Bi Mg Mg Bi Sr Bi Mg Mg Bi Sr Bi Mg F Y F S S Y Y S S Y F F Y F F S S Y Y S S Y F F Y F F S S Y Y S S Y F F F Y F S S Y Y S S Y F F Y F F S S Y Y S S Y F F Y F F S S Y Y S S Y F F", "substrate_atoms": 45, "positions_from_the_learned_potential_A": [[-2.4, 1.39, 6.6], [-4.8, 2.77, 7.17], [-4.79, 0.0, 9.3], [-2.4, 1.38, 11.33], [-4.8, 2.77, 12.29], [-2.4, 1.38, 14.28], [-4.8, 2.77, 15.24], [-4.8, 0.0, 17.26], [-2.4, 1.38, 19.27], [-4.8, 2.77, 20.23], [-2.4, 1.38, 22.22], [-4.8, 2.77, 23.18], [-4.8, -0.02, 25.17], [-2.5, 1.28, 27.12], [-4.69, 2.9, 28.01], [-4.8, -2.77, 6.6], [-0.0, 2.77, 7.17], [-7.19, -4.15, 9.3], [-4.8, -2.77, 11.33], [-0.0, 2.77, 12.29], [-4.8, -2.77, 14.28], [-0.0, 2.77, 15.24], [0.0, 0.0, 17.26], [-4.8, -2.77, 19.27], [-0.0, 2.77, 20.23], [-4.8, -2.77, 22.22], [-0.0, 2.77, 23.18], [-0.0, -0.0, 25.25], [-4.72, -2.62, 27.39], [-0.25, 2.75, 27.92], [-0.0, 5.54, 6.6], [-2.4, -1.38, 7.17], [-2.39, 4.16, 9.3], [-0.0, 5.54, 11.33], [-2.4, 6.92, 12.29], [-0.0, 5.54, 14.28], [-2.4, 6.92, 15.24], [-2.4, 4.15, 17.26], [-0.0, 5.54, 19.27], [-2.4, 6.92, 20.23], [-0.0, 5.54, 22.22], [-2.4, 6.92, 23.18], [-2.4, 4.18, 25.26], [-7.08, 1.37, 27.23], [-2.16, 6.93, 28.36], [-0.81, 4.65, 54.36], [-1.37, 6.77, 53.81], [-3.04, -1.75, 54.84], [-6.56, 1.92, 51.75], [-2.74, -0.25, 51.74], [-1.65, 6.0, 50.18], [-5.26, -0.2, 50.44], [-0.45, 3.94, 48.93], [-4.05, -2.29, 48.93], [-0.45, 3.94, 46.2], [-1.65, 6.02, 46.2], [-6.45, 1.86, 46.2], [-4.05, -2.29, 46.2], [-5.25, -0.21, 46.2], [-2.85, -0.21, 46.2], [-0.45, 3.94, 43.47], [-4.05, -2.29, 43.47], [-1.65, 6.01, 42.09], [-5.25, -0.22, 42.09], [-6.45, 1.86, 40.72], [-2.85, -0.21, 40.72], [-6.45, 1.86, 37.99], [-1.65, 6.02, 37.99], [-0.45, 3.94, 37.99], [-2.85, -0.22, 37.99], [-5.25, -0.21, 37.99], [-4.05, -2.29, 37.99], [-6.5, 1.85, 35.27], [-2.8, -0.19, 35.19], [-1.64, 6.03, 33.85], [-5.25, -0.23, 33.94], [-0.43, 3.99, 32.45], [-4.07, -2.34, 32.5], [-5.74, -2.62, 30.46], [-0.42, 2.13, 29.75], [-5.54, -0.39, 30.22], [-0.81, 0.5, 54.36], [-1.37, 2.62, 53.81], [-3.04, 2.4, 54.84], [-6.56, -2.23, 51.75], [-2.74, 3.91, 51.74], [-1.65, 1.85, 50.18], [-5.26, 3.96, 50.44], [-0.45, -0.22, 48.93], [-4.05, 1.86, 48.93], [-0.45, -0.21, 46.2], [-1.65, 1.86, 46.2], [-6.45, -2.29, 46.2], [-4.05, 1.86, 46.2], [-5.25, 3.94, 46.2], [-2.85, 3.94, 46.2], [-0.45, -0.22, 43.47], [-4.05, 1.86, 43.47], [-1.65, 1.86, 42.09], [-5.25, 3.94, 42.09], [-6.45, -2.29, 40.72], [-2.85, 3.94, 40.72], [-6.45, -2.29, 37.99], [-1.65, 1.86, 37.99], [-0.45, -0.22, 37.99], [-2.85, 3.94, 37.99], [-5.25, 3.94, 37.99], [-4.05, 1.86, 37.99], [-6.54, -2.31, 35.22], [-2.78, 3.91, 35.2], [-1.7, 1.84, 33.7], [-5.22, 3.89, 33.98], [-0.22, 8.1, 32.3], [-4.23, 1.81, 32.42], [-6.58, 1.53, 30.59], [-1.42, 6.36, 30.05], [-5.44, 3.37, 29.86]], "relaxed_positions_A": [[-2.4, 1.39, 6.6], [-4.8, 2.77, 7.17], [-4.79, 0.0, 9.3], [-2.4, 1.38, 11.33], [-4.8, 2.77, 12.29], [-2.4, 1.38, 14.28], [-4.8, 2.77, 15.24], [-4.8, 0.0, 17.26], [-2.4, 1.38, 19.27], [-4.8, 2.77, 20.23], [-2.4, 1.38, 22.22], [-4.8, 2.77, 23.18], [-4.79, -0.0, 25.14], [-2.5, 1.27, 27.18], [-4.68, 2.91, 28.01], [-4.8, -2.77, 6.6], [-0.0, 2.77, 7.17], [-7.19, -4.15, 9.3], [-4.8, -2.77, 11.33], [0.0, 2.77, 12.29], [-4.8, -2.77, 14.28], [0.0, 2.77, 15.24], [0.0, 0.0, 17.26], [-4.8, -2.77, 19.27], [0.0, 2.77, 20.23], [-4.8, -2.77, 22.22], [0.0, 2.77, 23.18], [-0.02, 0.0, 25.23], [-4.72, -2.61, 27.38], [-0.24, 2.77, 27.92], [-0.0, 5.54, 6.6], [-2.4, -1.38, 7.17], [-2.39, 4.16, 9.3], [0.0, 5.54, 11.33], [-2.4, 6.92, 12.29], [0.0, 5.54, 14.28], [-2.4, 6.92, 15.24], [-2.4, 4.15, 17.26], [0.0, 5.54, 19.27], [-2.4, 6.92, 20.23], [0.0, 5.54, 22.22], [-2.4, 6.92, 23.18], [-2.4, 4.16, 25.22], [-7.07, 1.38, 27.24], [-2.18, 6.91, 28.41], [-0.82, 4.65, 54.33], [-1.38, 6.77, 53.78], [-3.05, -1.75, 54.8], [-6.57, 1.92, 51.71], [-2.75, -0.25, 51.7], [-1.66, 6.0, 50.14], [-5.27, -0.2, 50.4], [-0.46, 3.94, 48.89], [-4.06, -2.29, 48.89], [-0.46, 3.94, 46.17], [-1.66, 6.01, 46.17], [-6.46, 1.86, 46.16], [-4.06, -2.29, 46.17], [-5.26, -0.22, 46.17], [-2.86, -0.22, 46.16], [-0.46, 3.93, 43.44], [-4.06, -2.3, 43.44], [-1.66, 6.01, 42.06], [-5.26, -0.22, 42.06], [-6.46, 1.86, 40.68], [-2.86, -0.22, 40.68], [-6.46, 1.86, 37.95], [-1.66, 6.01, 37.95], [-0.46, 3.94, 37.95], [-2.86, -0.22, 37.95], [-5.26, -0.22, 37.95], [-4.06, -2.29, 37.95], [-6.51, 1.85, 35.27], [-2.8, -0.19, 35.19], [-1.66, 6.03, 33.82], [-5.26, -0.22, 33.93], [-0.43, 4.0, 32.46], [-4.09, -2.34, 32.52], [-5.72, -2.66, 30.42], [-0.39, 2.15, 29.75], [-5.53, -0.42, 30.24], [-0.82, 0.49, 54.33], [-1.38, 2.61, 53.78], [-3.05, 2.4, 54.8], [-6.57, -2.23, 51.71], [-2.75, 3.9, 51.7], [-1.66, 1.85, 50.14], [-5.27, 3.95, 50.4], [-0.46, -0.22, 48.89], [-4.06, 1.86, 48.89], [-0.46, -0.22, 46.17], [-1.66, 1.86, 46.17], [-6.46, -2.29, 46.16], [-4.06, 1.86, 46.17], [-5.26, 3.94, 46.17], [-2.86, 3.94, 46.16], [-0.46, -0.22, 43.44], [-4.06, 1.86, 43.44], [-1.66, 1.86, 42.06], [-5.26, 3.94, 42.06], [-6.46, -2.29, 40.68], [-2.86, 3.94, 40.68], [-6.46, -2.29, 37.95], [-1.66, 1.86, 37.95], [-0.46, -0.22, 37.95], [-2.86, 3.94, 37.95], [-5.26, 3.94, 37.95], [-4.06, 1.86, 37.95], [-6.55, -2.3, 35.23], [-2.78, 3.91, 35.2], [-1.7, 1.85, 33.67], [-5.23, 3.89, 33.98], [-0.24, 8.11, 32.33], [-4.23, 1.82, 32.44], [-6.56, 1.5, 30.53], [-1.41, 6.33, 30.1], [-5.44, 3.36, 29.87]], "largest_force_eV_per_A": 0.074}, "notes_on_the_results": {"warnings": ["In the slab of YSF, the elements' potentials have shifted from the bulk's by amounts that differ by 0.57 eV, and their mean places its edges.", "YSF's bare levels, and so the dipole, are those of its partly filled plane, and may be far from a real surface's. So may the line-up, where the crystals hardly bond.", "The joined cell has rearranged, moving an atom of F in YSF by 3.8 Å, and another search could end elsewhere.", "Alone, the slab of YSF has rearranged, moving an atom of F by 2.9 Å, much as in the joined cell. Its bare levels are that slab's, and the work is measured against it.", "The comparison with measurements had no search of the whole zone, and took every spin–orbit shift from r²SCAN, so it doesn't test how the edges of SrMg₂Bi₂ are found here."]}, "run_times": ["structure search with the learned potential PET-MAD and D3 (117 atoms): 326 s on 16 vCPUs (AMD EPYC).", "r²SCAN+rVV10 potentials and edges of a bulk crystal in our DFT code, 2 runs (5 to 12 atoms): 5 to 7 s each on 16 vCPUs (AMD EPYC).", "HSE06 band edges of a bulk crystal in our DFT code, 2 runs (5 to 12 atoms): 9 to 10 s each on 16 vCPUs (AMD EPYC).", "r²SCAN+rVV10 relaxation of a slab in our DFT code, 3 runs (45 to 117 atoms): 33 to 566 s each on 16 vCPUs (AMD EPYC).", "r²SCAN+rVV10 single point of a slab in our DFT code, 3 runs (45 to 117 atoms): 35 to 229 s each on 16 vCPUs (AMD EPYC).", "HSE06 band edges of SrMg₂Bi₂, at listed points and over the zone, in our DFT code (5 atoms): 22 s on 16 vCPUs (Intel Xeon).", "HSE06 band edges of SrMg₂Bi₂ over the zone, without and with spin–orbit coupling, each started from r²SCAN, in our DFT code (5 atoms): 219 s on 16 vCPUs (Intel Xeon).", "HSE06 band edges of YSF, at listed points and over the zone, in our DFT code (12 atoms): 10 s on 16 vCPUs (AMD EPYC)."]}